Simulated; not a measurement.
{"formula": "MgCu2As2", "space_group": "I4/mmm", "property": "orbital make-up of the electronic states", "method": {"name": "r²SCAN, with Löwdin's projections of the states", "program": "our DFT code", "known_error": "In our tests on 61 crystals, our DFT code and VASP agreed within 0.05 eV on a centre and 1 point on a share nine times in ten, but another choice of orbitals often changes a share by 10 to 60% of itself, and typically moves a centre by 0.1 eV, or by 0.3 for an early metal's d and 0.7 for a metal's p."}, "notes": ["Our DFT code projects the states on free atoms' orbitals, made orthogonal by Löwdin's method, and our own script averages over energy, so counts and shares are approximate.", "A shell's centre is the mean energy of the middle 80% of its filled states, over all its element's atoms, and its marks are the means around their 10% and 90% points. Its count includes its share of the bonds, so a formally empty shell has one too.", "Energies are from the Fermi level, and states are counted down to −12 eV, or −17 for As 4s and As 4p. A shell may have gaps between its marks, so its centre is a mean and needn't be a level. Weight in a distant band can pull a mark far out, and the centre too.", "Densities of states are of both spins, and are converged to about 5%, except beside narrow peaks and in dips. Those at the Fermi level are averaged over about 0.1 eV, so beside a steep edge they take in its tail.", "The rest of the states lies in shells that aren't named, such as most elements' outer s, or in no orbital, as between the atoms. Most metals' empty p shells aren't projected on, so their neighbours' counts and shares take in part of that weight."], "structure": {"cell": {"a": 3.791, "c": 11.723}, "sites": [["Mg", "2a", 0, 0, 0], ["Cu", "4d", 0, 0.5, 0.25], ["As", "4e", 0, 0, 0.3833]], "relaxed_in": "r²SCAN", "starting_structure": "a guess, made by putting other elements into another crystal's structure, and relaxing or resizing it with learned potentials"}, "values": {"filled_shells": {"Cu 3d": {"electrons_per_atom": 9.7, "centre_eV": -3.36, "lower_mark_eV": -4.6, "upper_mark_eV": -2.0}, "As 4s": {"electrons_per_atom": 1.8, "centre_eV": -11.32, "lower_mark_eV": -13.0, "upper_mark_eV": -3.9}, "As 4p": {"electrons_per_atom": 4.2, "centre_eV": -3.86, "lower_mark_eV": -6.4, "upper_mark_eV": -0.8}}, "states_at_the_fermi_level_per_eV_per_atom": 0.35, "mean_states_per_eV_per_atom_in_ranges_from_the_fermi_level": {"−1.5 to 0 eV": 0.43, "−0.3 to 0 eV": 0.36, "0 to 0.3 eV": 0.33, "0 to 1.5 eV": 0.29}, "shares_at_the_fermi_level_percent": {"As 4p": 62, "Cu 3d": 17, "As 4s": 5, "the rest": 17}, "states_at_the_fermi_level_per_eV_per_atom_of_its_element": {"Cu 3d": 0.15, "As 4s": 0.04, "As 4p": 0.54}}, "ground_state": {"method": "r²SCAN", "program": "our DFT code", "energy_above_hull_meV_per_atom": 198, "magnetic_order": "none"}, "notes_on_the_results": {"notes": ["Within 1.5 eV of the Fermi level the density of states, per eV and atom and averaged over about 0.1 eV, is highest (0.74) at the lower end of that range. Within 1.5 eV of the Fermi level it is lowest (0.18) at the upper end of that range."]}, "run_times": {"this_property": ["Our DFT code, r²SCAN single point with density of states (5 atoms, 10×10×10 k-mesh, 18×18×18 k-mesh for the density of states): 47 s on 4 vCPUs (Intel Xeon)."]}}